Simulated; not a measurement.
{"material": "P6₃/mmc C(0001) on P-1 In₄Sn₃O₁₂(001)", "family": "metals on semiconductors and insulators", "design": {"substrate": "In4Sn3O12", "film": "C P6_3/mmc", "fit": 1}, "method": "One abrupt interface between two stoichiometric slabs in vacuum, at 0 K, with the film strained to the substrate. Indices are on the axes of each space group's standard setting. Each crystal was relaxed beforehand in r²SCAN+rVV10 in VASP. The learned potential PET-MAD ranked its faces and endings, and with D3 chose the arrangement, and but for magnetic metals and some other magnets set the film's thinning and inner displacements and each slab's far face, which DFT holds as they are. r²SCAN+rVV10 in our DFT code (PAW, 480 eV, dipole correction) relaxed up to 6 Å on each side of the interface, and the same atoms of each slab alone, for up to three pairs of endings. The values are those of the pair with the highest work of separation less the cost of its two cuts, which is the potential's less what the bare slabs gain in DFT. Band edges are those of the unstrained bulk crystals in HSE06, plus any spin–orbit shift from r²SCAN in VASP, lined up by the atoms' potentials in each slab's middle, and followed to the interface along any field there.", "check_against_measurements": {"summary": "The barriers were compared with published measurements on 249 pairs, whatever face was measured and with a pair's two barriers related by its measured gap, and were 0.45 eV off for electrons and 0.53 for holes (root mean square), with the largest misses on wide gaps. Their differences between two substrates under one metal beat predicting none, though for electrons only narrowly without the gaps of over 5 eV, but those between two metals on one substrate didn't: they were 0.44 eV off against 0.38, though 70% of those measured at 0.2 eV or more had the right sign. The works were compared with those of 62 pairs, mostly from liquid drops on ceramics or glass and then raised by 28% (the median by which the solid metals' calculated surface energies exceed their liquids' measured surface tensions), and were 0.76 J/m² too high on average, most of all on nitrides, SiC and diamond, and their differences were worse than predicting none (1.04 against 0.54 J/m²). The dipole is unchecked. Where two metals' barriers were calculated to differ by 0.65 eV or more, the measured difference was typically a third of that, so a ranking of metals is the calculation's, and may not hold in real contacts. The 25 electron barriers that were calculated at 0.6 eV or less, with 1.5 eV or more for holes, were 0.5 eV too low on average. About a fifth of the library was added after this comparison: most of its magnets, ordered alloys and semimetals, every crystal of over 24 atoms, and those with Pr, Nd or a noble gas. Eleven electron barriers with those metals, seven of them Cr's, were then 0.77 eV off, or 0.43 without Cr on BN, which was 2.2 eV too low. Three more were stopped unfinished.", "properties": {"electron barrier": {"bar": "missed, with an error in a change of substrate of 0.63 eV, against a bar of 0.40 and 1.31 for predicting no change", "least_change_taken_as_resolved": "0.65 eV"}, "hole barrier": {"bar": "missed, with an error in a change of substrate of 0.80 eV, against a bar of 0.40 and 1.71 for predicting no change", "least_change_taken_as_resolved": "0.8 eV"}}, "failed": {"a barrier's change between two metals on one substrate": "an error of 0.44 eV, against a bar of 0.40 and 0.38 for predicting no change", "work of separation": "an error in a change of 1.04 J/m², against a bar of 0.45 and 0.54 for predicting no change"}}, "known_limit": "Against measurements of liquid metals on crystals with a gap, this method's works of separation did worse than predicting no change. They are those of ideal, clean faces, and can be many times the measured ones, above all on diamond, SiC and nitrides.", "warnings": ["Only those faces of In₄Sn₃O₁₂ that have small cells were tried, so it may have one of lower energy.", "In₄Sn₃O₁₂ is an ordered cell, which stands for a crystal whose mixed atoms are usually disordered.", "Nothing tests how far the two crystals would react in time, or whether this interface could be grown. Other faces, endings or oxygen contents can give very different values."], "caution": "Some of these results are doubtful; see the notes after them.", "substrate": {"formula": "In4Sn3O12", "space_group": "P-1", "lattice_lengths_A": [6.178, 6.266, 12.492], "face": "(001)", "cells_in_the_ending": 1, "outer_planes_before_relaxing": "SnO₂, InO at 0.6 Å, O at 1.4 Å, InO at 1.9 Å", "on_the_relaxed_bare_face": "each element's outermost atom lies at a depth of 0.0 Å for O, 0.5 Å for Sn and 1.0 Å for In", "hse06_gap_eV": 2.78, "r2scan_rvv10_gap_without_spin_orbit_coupling_eV": 1.78, "spin_orbit_coupling_included": true, "bare_ionisation_energy_eV": 8.17, "bare_electron_affinity_eV": 5.39}, "film": {"formula": "C", "space_group": "P6_3/mmc", "lattice_lengths_A": [2.456, 2.456, 6.64], "face": "(0001)", "cells_in_the_ending": 1, "outer_planes_before_relaxing": "C₂, C₂ at 3.3 Å", "note": "The lattice lengths are the unstrained crystal's, and the bare levels the strained film's.", "bare_work_function_eV": 4.18}, "fit": "15 cells of C(0001) on 2 of In₄Sn₃O₁₂(001), with [4-510] along [010], in 76.4 Å² and 272 atoms; the film is strained by +1.3% and −3.8% in the plane and −0.1% along its normal", "values": {"electron_barrier_eV": -0.11, "hole_barrier_eV": 2.89, "work_of_separation_J_per_m2": 0.36, "shortest_distance_across_A": 2.83, "interface_dipole_eV": -1.11}, "standard_errors": {"electron_barrier_eV": 0.22, "hole_barrier_eV": 0.22, "interface_dipole_eV": 0.22}, "definitions": {"electron_barrier_eV": "The substrate's conduction edge less the Fermi level.", "hole_barrier_eV": "The Fermi level less the substrate's valence edge.", "work_of_separation_J_per_m2": "The energy to part the interface into two relaxed slabs, with the film still strained.", "shortest_distance_across_A": "The shortest distance between an atom of the substrate and one of the film.", "interface_dipole_eV": "How far joining raises the film's levels against the substrate's, from where a common vacuum level puts them.", "standard_errors": "Rough allowances for tied endings, a field in a slab, charge in r²SCAN's bands or a semimetal's gap on the k-mesh. They aren't statistical, and leave out the method's own error."}, "search": ["the learned potential PET-MAD, with D3's dispersion, relaxed 48 placings of 3 pairs of endings, and has a work of separation of 0.34 J/m² for this one", "In₄Sn₃O₁₂ ends, before relaxing and in one cell of its face, in SnO₂, InO at 0.6 Å, O at 1.4 Å, InO at 1.9 Å", "C ends, before relaxing and in one cell of its face, in C₂, C₂ at 3.3 Å"], "other_endings": ["in the same DFT with In₄Sn₃O₁₂ ending in InO₂, SnO at 0.7 Å, O at 1.5 Å, InO at 1.9 Å, which ranks 0.11 J/m² behind: electron barrier −0.13 eV, hole barrier 2.91 eV, dipole −1.18 eV and work of separation 0.38 J/m², with a bare ionisation energy of 8.27 eV for In₄Sn₃O₁₂ and C–O nearest across (its joined cell's furthest atom, of Sn, moved 0.54 Å; less sure, for charge in r²SCAN's own bands and a negative barrier)", "in the same DFT with In₄Sn₃O₁₂ ending in InO, O at 0.5 Å, SnO at 1.3 Å, InO₂ at 1.9 Å (the cut goes through a plane of InO₂, and leaves it partly filled, with InO), which ranks 0.13 J/m² behind: electron barrier −0.18 eV, hole barrier 2.96 eV, dipole −1.37 eV and work of separation 0.36 J/m², with a bare ionisation energy of 8.51 eV for In₄Sn₃O₁₂ and C–O nearest across (its joined cell's furthest atom, of O, moved 0.69 Å; less sure, for charge in r²SCAN's own bands and a negative barrier)"], "bonding": "shortest distance across 2.83 Å (C–O, the film's atom first); contacts within 1.17 times their covalent radii and 0.7 Å of both atoms' shortest: none", "structure": {"cell_A": [[-1.011, 6.184, 0.0], [-12.355, 0.0, 0.0], [0.0, 0.0, 50.4]], "symbols": "O O Sn O In O In O O Sn O O In O O Sn In O O O O In Sn O O In O O Sn O O In O In O Sn O O O O Sn O In O In O O Sn O O In O O Sn In O O O O In Sn O O In O O Sn O O In O In O Sn O O O O Sn O In O In O O Sn O O In O O Sn In O O O O In Sn O O In O O Sn O O In O In O Sn O O O O Sn O In O In O O Sn O O In O O Sn In O O O O In Sn O O In O O Sn O O In O In O Sn O O C C C C C C C C C C C C C C C C C C C C C C C C C C C C C C C C C C C C C C C C C C C C C C C C C C C C C C C C C C C C C C C C C C C C C C C C C C C C C C C C C C C C C C C C C C C C C C C C C C C C C C C C C C C C C C C C C C C C C C C C", "substrate_atoms": 152, "positions_from_the_learned_potential_A": [[-3.29, 1.64, 6.99], [-5.96, 0.26, 6.86], [-1.44, 1.06, 7.39], [-1.18, 3.17, 7.59], [-3.24, 3.55, 7.9], [-3.58, 5.56, 8.2], [-4.59, 0.53, 8.43], [-4.77, 2.68, 8.99], [-0.88, 1.22, 9.36], [-6.63, 3.22, 9.52], [-6.38, 5.2, 9.76], [-2.46, 3.62, 10.08], [-2.76, 5.78, 10.34], [-3.54, 0.81, 10.53], [-5.85, 3.02, 11.41], [-3.78, 2.65, 11.4], [-5.78, 5.58, 11.84], [-3.87, 4.69, 12.05], [-0.65, 0.03, 12.06], [-4.53, 1.33, 12.95], [-2.32, 2.85, 12.95], [-0.43, 1.95, 13.13], [-2.41, 4.86, 13.61], [-6.5, 4.61, 13.67], [-1.71, 0.53, 14.42], [-3.55, 1.77, 14.74], [-3.75, 3.97, 14.93], [-5.91, 2.34, 15.17], [-5.68, 4.35, 15.55], [-4.3, 0.14, 15.99], [-1.42, 4.83, 16.06], [-0.68, 0.78, 16.33], [-2.54, 1.98, 16.64], [-2.76, 3.92, 17.41], [-4.93, 4.09, 17.47], [-3.69, 0.66, 17.92], [-5.7, 1.33, 18.02], [-2.87, 6.0, 18.07], [-1.23, 3.95, 19.02], [-3.57, 2.44, 19.07], [-5.58, 3.1, 19.17], [-5.35, 5.86, 19.61], [-1.34, 6.03, 19.68], [-0.55, 1.79, 20.45], [-2.42, 2.99, 20.76], [-2.69, 5.13, 21.02], [-4.97, 3.63, 21.09], [-4.6, 5.61, 21.53], [-3.36, 1.43, 21.91], [-6.53, 5.98, 22.16], [-5.72, 2.0, 22.35], [-1.38, 3.24, 22.67], [-3.78, 5.34, 23.42], [-1.69, 5.09, 23.47], [-2.66, 1.82, 23.95], [-0.78, 0.92, 24.13], [-4.74, 2.44, 24.14], [-2.45, 3.76, 25.02], [-6.41, 5.24, 25.05], [-4.5, 4.37, 25.24], [-5.49, 1.12, 25.67], [-3.42, 0.75, 25.69], [-5.72, 2.94, 26.57], [-1.34, 4.17, 26.73], [-0.62, 0.15, 27.02], [-3.9, 4.75, 27.33], [-2.63, 0.54, 27.57], [-2.21, 2.55, 27.71], [-4.47, 1.09, 28.15], [-4.67, 3.23, 28.64], [-6.69, 4.39, 28.88], [-6.04, 0.22, 29.16], [-1.91, 0.61, 29.51], [-1.65, 2.73, 29.67], [-3.31, 3.51, 30.23], [-5.98, 2.14, 30.11], [-9.47, 1.64, 6.99], [-12.13, 0.26, 6.86], [-7.61, 1.06, 7.39], [-7.35, 3.17, 7.59], [-9.42, 3.55, 7.9], [-9.76, 5.56, 8.2], [-10.77, 0.53, 8.43], [-10.95, 2.68, 8.99], [-7.05, 1.22, 9.36], [-12.81, 3.22, 9.52], [-12.56, 5.2, 9.76], [-8.64, 3.62, 10.08], [-8.94, 5.78, 10.34], [-9.72, 0.81, 10.53], [-12.03, 3.02, 11.41], [-9.96, 2.65, 11.4], [-11.96, 5.58, 11.84], [-10.05, 4.69, 12.05], [-6.83, 0.03, 12.06], [-10.7, 1.33, 12.95], [-8.5, 2.85, 12.95], [-6.61, 1.95, 13.13], [-8.59, 4.86, 13.61], [-12.68, 4.61, 13.67], [-7.89, 0.53, 14.42], [-9.73, 1.77, 14.74], [-9.93, 3.97, 14.93], [-12.09, 2.34, 15.17], [-11.86, 4.35, 15.55], [-10.48, 0.14, 15.99], [-7.59, 4.83, 16.06], [-6.86, 0.78, 16.33], [-8.72, 1.98, 16.64], [-8.94, 3.92, 17.41], [-11.11, 4.09, 17.47], [-9.87, 0.66, 17.92], [-11.88, 1.33, 18.02], [-9.05, 6.0, 18.07], [-7.41, 3.95, 19.02], [-9.75, 2.44, 19.07], [-11.76, 3.1, 19.17], [-11.52, 5.86, 19.61], [-7.52, 6.03, 19.68], [-6.73, 1.79, 20.45], [-8.59, 2.99, 20.76], [-8.87, 5.13, 21.02], [-11.14, 3.63, 21.09], [-10.77, 5.61, 21.53], [-9.54, 1.43, 21.91], [-12.71, 5.98, 22.16], [-11.89, 2.0, 22.35], [-7.56, 3.24, 22.67], [-9.96, 5.34, 23.42], [-7.87, 5.09, 23.47], [-8.84, 1.82, 23.95], [-6.95, 0.92, 24.13], [-10.92, 2.44, 24.14], [-8.63, 3.75, 25.02], [-12.59, 5.24, 25.04], [-10.67, 4.37, 25.24], [-11.67, 1.12, 25.67], [-9.6, 0.76, 25.69], [-11.9, 2.94, 26.57], [-7.51, 4.16, 26.73], [-6.8, 0.15, 27.01], [-10.07, 4.75, 27.32], [-8.81, 0.54, 27.57], [-8.39, 2.54, 27.72], [-10.65, 1.09, 28.15], [-10.84, 3.23, 28.64], [-12.87, 4.39, 28.89], [-12.21, 0.22, 29.18], [-8.09, 0.6, 29.51], [-7.82, 2.72, 29.67], [-9.48, 3.5, 30.22], [-12.15, 2.14, 30.11], [-10.88, 1.16, 43.54], [-11.95, 5.96, 43.54], [-10.82, 1.23, 39.98], [-9.6, 0.55, 39.98], [-10.85, 1.12, 36.52], [-11.92, 5.93, 36.51], [-10.78, 1.14, 33.07], [-9.57, 0.46, 33.07], [-8.41, 1.16, 43.54], [-9.48, 5.96, 43.54], [-8.35, 1.23, 39.98], [-7.13, 0.55, 39.98], [-8.38, 1.12, 36.52], [-9.45, 5.93, 36.53], [-8.32, 1.13, 33.09], [-7.1, 0.45, 33.1], [-10.73, 5.28, 43.54], [-10.79, 3.9, 43.54], [-10.67, 5.35, 39.98], [-9.45, 4.67, 39.98], [-10.7, 5.24, 36.52], [-10.76, 3.86, 36.52], [-10.63, 5.26, 33.07], [-9.42, 4.58, 33.1], [-5.94, 1.16, 43.54], [-7.01, 5.96, 43.54], [-5.88, 1.23, 39.98], [-4.66, 0.55, 39.98], [-5.91, 1.12, 36.52], [-6.98, 5.92, 36.53], [-5.84, 1.13, 33.12], [-4.63, 0.46, 33.11], [-8.26, 5.28, 43.54], [-8.32, 3.9, 43.54], [-8.2, 5.35, 39.98], [-6.98, 4.67, 39.98], [-8.23, 5.25, 36.53], [-8.29, 3.86, 36.53], [-8.16, 5.26, 33.1], [-6.94, 4.58, 33.1], [-9.57, 3.22, 43.54], [-9.63, 1.83, 43.54], [-9.51, 3.29, 39.98], [-8.29, 2.61, 39.98], [-9.54, 3.18, 36.53], [-9.6, 1.8, 36.52], [-9.48, 3.2, 33.12], [-8.26, 2.52, 33.11], [-3.47, 1.16, 43.54], [-4.54, 5.96, 43.54], [-3.41, 1.23, 39.98], [-2.19, 0.55, 39.98], [-3.44, 1.12, 36.52], [-4.51, 5.93, 36.52], [-3.38, 1.14, 33.11], [-2.16, 0.46, 33.09], [-5.79, 5.28, 43.54], [-5.85, 3.9, 43.54], [-5.73, 5.35, 39.98], [-4.51, 4.67, 39.98], [-5.76, 5.25, 36.53], [-5.82, 3.86, 36.53], [-5.69, 5.26, 33.1], [-4.48, 4.58, 33.11], [-7.1, 3.22, 43.54], [-7.16, 1.83, 43.54], [-7.04, 3.29, 39.98], [-5.82, 2.61, 39.98], [-7.07, 3.18, 36.52], [-7.13, 1.8, 36.52], [-7.0, 3.2, 33.12], [-5.79, 2.52, 33.13], [-1.0, 1.16, 43.54], [-2.07, 5.96, 43.54], [-0.94, 1.23, 39.98], [-12.07, 0.55, 39.98], [-0.97, 1.13, 36.51], [-2.04, 5.92, 36.52], [-0.9, 1.13, 33.09], [-12.04, 0.46, 33.06], [-3.32, 5.28, 43.54], [-3.38, 3.9, 43.54], [-3.26, 5.35, 39.98], [-2.04, 4.67, 39.98], [-3.29, 5.25, 36.52], [-3.34, 3.86, 36.53], [-3.22, 5.26, 33.09], [-2.01, 4.58, 33.09], [-4.63, 3.22, 43.54], [-4.69, 1.83, 43.54], [-4.57, 3.29, 39.98], [-3.35, 2.61, 39.98], [-4.6, 3.18, 36.53], [-4.65, 1.8, 36.53], [-4.54, 3.2, 33.12], [-3.32, 2.52, 33.12], [-13.2, 5.28, 43.54], [-0.91, 3.9, 43.54], [-13.14, 5.35, 39.98], [-11.92, 4.67, 39.98], [-13.17, 5.25, 36.52], [-0.88, 3.86, 36.52], [-13.11, 5.26, 33.07], [-11.88, 4.57, 33.08], [-2.16, 3.22, 43.54], [-2.22, 1.83, 43.54], [-2.1, 3.29, 39.98], [-0.88, 2.61, 39.98], [-2.13, 3.18, 36.52], [-2.18, 1.8, 36.52], [-2.06, 3.19, 33.11], [-0.84, 2.52, 33.11], [-12.04, 3.22, 43.54], [-12.1, 1.83, 43.54], [-11.98, 3.29, 39.98], [-10.76, 2.61, 39.98], [-12.01, 3.19, 36.52], [-12.07, 1.8, 36.52], [-11.94, 3.2, 33.1], [-10.73, 2.52, 33.1]], "relaxed_positions_A": [[-3.29, 1.64, 6.99], [-5.96, 0.26, 6.86], [-1.44, 1.06, 7.39], [-1.18, 3.17, 7.59], [-3.24, 3.55, 7.9], [-3.58, 5.56, 8.2], [-4.59, 0.53, 8.43], [-4.77, 2.68, 8.99], [-0.88, 1.22, 9.36], [-6.63, 3.22, 9.52], [-6.38, 5.2, 9.76], [-2.46, 3.62, 10.08], [-2.76, 5.78, 10.34], [-3.54, 0.81, 10.53], [-5.85, 3.02, 11.41], [-3.78, 2.65, 11.4], [-5.78, 5.58, 11.84], [-3.87, 4.69, 12.05], [-0.65, 0.03, 12.06], [-4.53, 1.33, 12.95], [-2.32, 2.85, 12.95], [-0.43, 1.95, 13.13], [-2.41, 4.86, 13.61], [-6.5, 4.61, 13.67], [-1.71, 0.53, 14.42], [-3.55, 1.77, 14.74], [-3.75, 3.97, 14.93], [-5.91, 2.34, 15.17], [-5.68, 4.35, 15.55], [-4.3, 0.14, 15.99], [-1.42, 4.83, 16.06], [-0.68, 0.78, 16.33], [-2.54, 1.98, 16.64], [-2.76, 3.92, 17.41], [-4.93, 4.09, 17.47], [-3.69, 0.66, 17.92], [-5.7, 1.33, 18.02], [-2.87, 6.0, 18.07], [-1.23, 3.95, 19.02], [-3.57, 2.44, 19.07], [-5.58, 3.1, 19.17], [-5.35, 5.86, 19.61], [-1.34, 6.03, 19.68], [-0.55, 1.79, 20.45], [-2.42, 2.99, 20.76], [-2.69, 5.13, 21.02], [-4.97, 3.63, 21.09], [-4.6, 5.61, 21.53], [-3.36, 1.43, 21.91], [-6.53, 5.98, 22.16], [-5.72, 2.0, 22.35], [-1.38, 3.24, 22.67], [-3.78, 5.34, 23.42], [-1.69, 5.09, 23.47], [-2.66, 1.82, 23.95], [-0.78, 0.92, 24.13], [-4.74, 2.44, 24.14], [-2.45, 3.75, 25.01], [-6.42, 5.24, 25.03], [-4.51, 4.37, 25.23], [-5.49, 1.11, 25.68], [-3.42, 0.74, 25.67], [-5.74, 2.94, 26.56], [-1.36, 4.17, 26.73], [-0.64, 0.15, 27.01], [-3.9, 4.73, 27.3], [-2.65, 0.52, 27.56], [-2.21, 2.52, 27.71], [-4.51, 1.05, 28.08], [-4.7, 3.21, 28.6], [-6.72, 4.38, 28.87], [-6.05, 0.2, 29.18], [-1.94, 0.6, 29.5], [-1.67, 2.7, 29.67], [-3.33, 3.5, 30.17], [-5.99, 2.13, 30.06], [-9.47, 1.64, 6.99], [-12.13, 0.26, 6.86], [-7.61, 1.06, 7.39], [-7.35, 3.17, 7.59], [-9.42, 3.55, 7.9], [-9.76, 5.56, 8.2], [-10.77, 0.53, 8.43], [-10.95, 2.68, 8.99], [-7.05, 1.22, 9.36], [-12.81, 3.22, 9.52], [-12.56, 5.2, 9.76], [-8.64, 3.62, 10.08], [-8.94, 5.78, 10.34], [-9.72, 0.81, 10.53], [-12.03, 3.02, 11.41], [-9.96, 2.65, 11.4], [-11.96, 5.58, 11.84], [-10.05, 4.69, 12.05], [-6.83, 0.03, 12.06], [-10.7, 1.33, 12.95], [-8.5, 2.85, 12.95], [-6.61, 1.95, 13.13], [-8.59, 4.86, 13.61], [-12.68, 4.61, 13.67], [-7.89, 0.53, 14.42], [-9.73, 1.77, 14.74], [-9.93, 3.97, 14.93], [-12.09, 2.34, 15.17], [-11.86, 4.35, 15.55], [-10.48, 0.14, 15.99], [-7.59, 4.83, 16.06], [-6.86, 0.78, 16.33], [-8.72, 1.98, 16.64], [-8.94, 3.92, 17.41], [-11.11, 4.09, 17.47], [-9.87, 0.66, 17.92], [-11.88, 1.33, 18.02], [-9.05, 6.0, 18.07], [-7.41, 3.95, 19.02], [-9.75, 2.44, 19.07], [-11.76, 3.1, 19.17], [-11.52, 5.86, 19.61], [-7.52, 6.03, 19.68], [-6.73, 1.79, 20.45], [-8.59, 2.99, 20.76], [-8.87, 5.13, 21.02], [-11.14, 3.63, 21.09], [-10.77, 5.61, 21.53], [-9.54, 1.43, 21.91], [-12.71, 5.98, 22.16], [-11.89, 2.0, 22.35], [-7.56, 3.24, 22.67], [-9.96, 5.34, 23.42], [-7.87, 5.09, 23.47], [-8.84, 1.82, 23.95], [-6.95, 0.92, 24.13], [-10.92, 2.44, 24.14], [-8.63, 3.75, 25.01], [-12.6, 5.24, 25.03], [-10.68, 4.37, 25.22], [-11.67, 1.11, 25.68], [-9.6, 0.74, 25.67], [-11.92, 2.94, 26.56], [-7.54, 4.16, 26.74], [-6.82, 0.15, 27.0], [-10.08, 4.73, 27.3], [-8.82, 0.52, 27.56], [-8.39, 2.52, 27.71], [-10.69, 1.05, 28.08], [-10.87, 3.2, 28.6], [-12.89, 4.38, 28.87], [-12.23, 0.2, 29.19], [-8.11, 0.59, 29.49], [-7.85, 2.7, 29.67], [-9.52, 3.5, 30.17], [-12.16, 2.13, 30.05], [-10.89, 1.0, 43.18], [-11.96, 5.8, 43.18], [-10.83, 1.07, 39.62], [-9.61, 0.39, 39.63], [-10.82, 1.13, 36.31], [-11.89, 5.93, 36.3], [-10.82, 1.12, 32.93], [-9.59, 0.44, 32.93], [-8.42, 1.0, 43.18], [-9.49, 5.8, 43.18], [-8.36, 1.07, 39.62], [-7.14, 0.39, 39.63], [-8.35, 1.12, 36.31], [-9.42, 5.92, 36.31], [-8.34, 1.12, 32.95], [-7.12, 0.44, 32.95], [-10.74, 5.12, 43.18], [-10.8, 3.74, 43.18], [-10.68, 5.19, 39.62], [-9.46, 4.52, 39.63], [-10.68, 5.24, 36.31], [-10.73, 3.86, 36.31], [-10.66, 5.24, 32.93], [-9.44, 4.56, 32.96], [-5.95, 1.0, 43.18], [-7.02, 5.8, 43.18], [-5.89, 1.07, 39.62], [-4.67, 0.39, 39.63], [-5.88, 1.12, 36.31], [-6.95, 5.92, 36.31], [-5.87, 1.12, 32.97], [-4.65, 0.44, 32.94], [-8.27, 5.12, 43.18], [-8.33, 3.74, 43.18], [-8.21, 5.19, 39.62], [-6.99, 4.52, 39.63], [-8.2, 5.24, 36.31], [-8.26, 3.86, 36.31], [-8.19, 5.24, 32.94], [-6.98, 4.56, 32.94], [-9.58, 3.06, 43.18], [-9.64, 1.68, 43.18], [-9.52, 3.13, 39.62], [-8.3, 2.45, 39.63], [-9.52, 3.18, 36.31], [-9.57, 1.8, 36.31], [-9.51, 3.18, 32.98], [-8.29, 2.5, 32.97], [-3.48, 1.0, 43.18], [-4.55, 5.8, 43.18], [-3.42, 1.07, 39.62], [-2.2, 0.39, 39.63], [-3.41, 1.13, 36.31], [-4.48, 5.93, 36.31], [-3.4, 1.12, 32.95], [-2.18, 0.44, 32.94], [-5.8, 5.12, 43.18], [-5.86, 3.74, 43.18], [-5.74, 5.19, 39.62], [-4.52, 4.52, 39.63], [-5.73, 5.24, 36.31], [-5.79, 3.86, 36.31], [-5.72, 5.24, 32.93], [-4.5, 4.56, 32.94], [-7.11, 3.06, 43.18], [-7.17, 1.68, 43.18], [-7.05, 3.13, 39.62], [-5.83, 2.45, 39.63], [-7.04, 3.18, 36.31], [-7.1, 1.8, 36.31], [-7.03, 3.18, 32.97], [-5.81, 2.5, 32.98], [-1.01, 1.0, 43.18], [-2.08, 5.8, 43.18], [-0.95, 1.07, 39.62], [-12.08, 0.39, 39.63], [-0.95, 1.13, 36.3], [-2.01, 5.93, 36.3], [-0.93, 1.13, 32.94], [-12.07, 0.44, 32.91], [-3.33, 5.12, 43.18], [-3.39, 3.74, 43.18], [-3.27, 5.19, 39.62], [-2.05, 4.52, 39.63], [-3.26, 5.25, 36.31], [-3.32, 3.87, 36.31], [-3.25, 5.25, 32.93], [-2.03, 4.56, 32.93], [-4.64, 3.06, 43.18], [-4.7, 1.68, 43.18], [-4.58, 3.13, 39.62], [-3.36, 2.45, 39.63], [-4.57, 3.19, 36.31], [-4.63, 1.8, 36.31], [-4.56, 3.18, 32.98], [-3.35, 2.5, 32.98], [-13.21, 5.12, 43.18], [-0.92, 3.74, 43.18], [-13.15, 5.19, 39.62], [-11.93, 4.52, 39.63], [-13.15, 5.25, 36.3], [-0.85, 3.87, 36.3], [-13.14, 5.24, 32.91], [-11.91, 4.57, 32.93], [-2.17, 3.06, 43.18], [-2.23, 1.68, 43.18], [-2.11, 3.13, 39.62], [-0.89, 2.45, 39.63], [-2.1, 3.19, 36.31], [-2.16, 1.81, 36.31], [-2.09, 3.18, 32.96], [-0.87, 2.51, 32.96], [-12.05, 3.06, 43.18], [-12.11, 1.68, 43.18], [-11.99, 3.13, 39.62], [-10.77, 2.45, 39.63], [-11.99, 3.18, 36.31], [-12.05, 1.8, 36.31], [-11.97, 3.19, 32.96], [-10.76, 2.5, 32.97]], "largest_force_eV_per_A": 0.182}, "notes_on_the_results": {"warnings": ["The Fermi level has reached r²SCAN's own conduction band, whose carriers hold it back, so the barriers are less sure. The edges are read just behind the relaxed atoms.", "A negative barrier's size isn't reliable, since the edges were corrected after the charge had settled, and the k-mesh misses the band's extremum. It means that there is little or no barrier, and that the other is about the gap.", "C has few states at its Fermi level, which its faces, strain or doping can therefore move, and it's calculated without spin–orbit coupling. On this k-mesh its slab shows a gap of 0.43 eV, within which that level is unsure, and the standard errors allow half of it."]}, "run_times": ["structure search with the learned potential PET-MAD and D3 (272 atoms): 1,836 s on 16 vCPUs (AMD EPYC).", "r²SCAN+rVV10 potentials and edges of a bulk crystal in our DFT code (38 atoms): 14 s on 16 vCPUs (AMD EPYC).", "HSE06 band edges of a bulk crystal in our DFT code (38 atoms): 17 s on 60 vCPUs (AMD EPYC).", "r²SCAN+rVV10 relaxation of a slab in our DFT code, 7 runs (120 to 272 atoms): 166 to 2,849 s each on 16 vCPUs (AMD EPYC, Intel Xeon).", "r²SCAN+rVV10 single point of a slab in our DFT code, 6 runs (152 to 272 atoms): 138 to 876 s each on 60 vCPUs (AMD EPYC, Intel Xeon).", "r²SCAN+rVV10 single point of a slab in our DFT code (120 atoms): 170 s on 16 vCPUs (Intel Xeon)."]}